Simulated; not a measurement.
{"formula": "CuNiAsS2", "space_group": "Cmc2_1", "property": "orbital make-up of the electronic states", "method": {"name": "r²SCAN, with Löwdin's projections of the states", "program": "our DFT code", "known_error": "In our tests on 61 crystals, our DFT code and VASP agreed within 0.05 eV on a centre and 1 point on a share nine times in ten, but another choice of orbitals often changes a share by 10 to 60% of itself, and typically moves a centre by 0.1 eV, or by 0.3 for an early metal's d and 0.7 for a metal's p."}, "notes": ["Our DFT code projects the states on free atoms' orbitals, made orthogonal by Löwdin's method, and our own script averages over energy, so counts and shares are approximate.", "A shell's centre is the mean energy of the middle 80% of its filled states, over all its element's atoms, and its marks are the means around their 10% and 90% points. Its count includes its share of the bonds, so a formally empty shell has one too.", "Energies are from the Fermi level, and states are counted down to −12 eV, or −17 for As 4s, As 4p and S 3p. A shell may have gaps between its marks, so its centre is a mean and needn't be a level. Weight in a distant band can pull a mark far out, and the centre too.", "Densities of states are of both spins, and are converged to about 5%, except beside narrow peaks and in dips. Those at the Fermi level are averaged over about 0.1 eV, so beside a steep edge they take in its tail.", "The rest of the states lies in shells that aren't named, such as most elements' outer s, or in no orbital, as between the atoms. Most metals' empty p shells aren't projected on, so their neighbours' counts and shares take in part of that weight."], "structure": {"cell": {"a": 3.584, "b": 15.611, "c": 5.718}, "sites": [["Cu", "4a", 0, 0.048, 0], ["Ni", "4a", 0, 0.3249, 0.0105], ["As", "4a", 0, 0.2652, 0.3943], ["S", "4a", 0, 0.0872, 0.6219], ["S", "4a", 0, 0.3793, 0.6434]], "relaxed_in": "r²SCAN", "starting_structure": "a guess, made by putting other elements into another crystal's structure, and relaxing or resizing it with learned potentials"}, "values": {"filled_shells": {"Cu 3d": {"electrons_per_atom": 9.6, "centre_eV": -2.55, "lower_mark_eV": -4.4, "upper_mark_eV": -1.0}, "Ni 3d": {"electrons_per_atom": 8.7, "centre_eV": -2.89, "lower_mark_eV": -4.7, "upper_mark_eV": -1.7}, "As 4s": {"electrons_per_atom": 1.8, "centre_eV": -11.39, "lower_mark_eV": -15.1, "upper_mark_eV": -6.1}, "As 4p": {"electrons_per_atom": 3.2, "centre_eV": -4.29, "lower_mark_eV": null, "upper_mark_eV": -1.5}, "S 3p": {"electrons_per_atom": 4.7, "centre_eV": -4.14, "lower_mark_eV": -6.6, "upper_mark_eV": -0.8}}, "states_at_the_fermi_level_per_eV_per_atom": 0.4, "mean_states_per_eV_per_atom_in_ranges_from_the_fermi_level": {"−1.5 to 0 eV": 0.59, "−0.3 to 0 eV": 0.36, "0 to 0.3 eV": 0.48, "0 to 1.5 eV": 0.36}, "shares_at_the_fermi_level_percent": {"S 3p": 38, "Ni 3d": 29, "Cu 3d": 15, "As 4p": 8, "As 4s": 4, "the rest": 5}, "states_at_the_fermi_level_per_eV_per_atom_of_its_element": {"Cu 3d": 0.31, "Ni 3d": 0.58, "As 4s": 0.083, "As 4p": 0.16, "S 3p": 0.38}}, "ground_state": {"method": "r²SCAN", "program": "our DFT code", "energy_above_hull_meV_per_atom": 7, "magnetic_order": "none"}, "notes_on_the_results": {"notes": ["Part of As 4p lies far down, among the s bands, which pull its lower mark down to −8.7 eV, so that isn't given as a value.", "Within 1.5 eV of the Fermi level the density of states, per eV and atom and averaged over about 0.1 eV, is highest (0.84) at −0.60 eV. Within 1.5 eV of the Fermi level it is lowest (0.14) at +0.90 eV."]}, "run_times": {"this_property": ["Our DFT code, r²SCAN single point with density of states (10 atoms, 600 k-points, 4,332-point k-mesh for the density of states): 79 s on 16 vCPUs (AMD EPYC)."]}}